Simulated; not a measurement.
{"formula": "ReClF3", "space_group": "P-1", "property": "orbital make-up of the electronic states", "method": {"name": "r²SCAN+rVV10, with Löwdin's projections of the states", "program": "our DFT code", "known_error": "In our tests on 61 crystals, our DFT code and VASP agreed within 0.05 eV on a centre and 1 point on a share nine times in ten, but another choice of orbitals often changes a share by 10 to 60% of itself, and typically moves a centre by 0.1 eV, or by 0.3 for an early metal's d and 0.7 for a metal's p."}, "notes": ["Our DFT code projects the states on free atoms' orbitals, made orthogonal by Löwdin's method, and our own script averages over energy, so counts and shares are approximate.", "A shell's centre is the mean energy of the middle 80% of its filled states, over all its element's atoms, and its marks are the means around their 10% and 90% points. Its count includes its share of the bonds, so a formally empty shell has one too.", "What a shell has below the lowest energy that is counted, as in the 2s bands of N, O and F, is left out, so its count can be short.", "Energies are from the valence-band top, and states are counted down to −12 eV. A shell may have gaps between its marks, so its centre is a mean and needn't be a level. Weight in a distant band can pull a mark far out, and the centre too.", "The shares of the highest filled and the lowest empty state are means over any states that are degenerate with them. Those within 0.3 eV can differ, since a flatter band nearby can outweigh that state.", "The rest of the states lies in shells that aren't named, such as most elements' outer s, or in no orbital, as between the atoms. Most metals' empty p shells aren't projected on, so their neighbours' counts and shares take in part of that weight.", "These states are calculated without spin–orbit coupling, which would split Re 5d.", "The remaining notes are on the crystal's structure and ground state.", "The gap of a halide in r²SCAN+rVV10 is typically 25 to 35% too narrow, by our tests."], "caution": "The crystal's structure or ground state is in some doubt; see the notes after the results.", "structure": {"cell": {"a": 5.504, "b": 5.347, "c": 5.943, "alpha": 94.33, "beta": 103.42, "gamma": 89.03}, "sites": [["Re", "2i", 0.2031, 0.0485, 0.0707], ["Cl", "2i", 0.1767, 0.2616, 0.3961], ["F", "2i", 0.21, 0.3329, 0.9123], ["F", "2i", 0.3003, 0.7571, 0.2171], ["F", "2i", 0.3461, 0.8868, 0.8284]], "relaxed_in": "r²SCAN+rVV10", "starting_structure": "a guess, made by putting other elements into another crystal's structure, and relaxing or resizing it with learned potentials"}, "values": {"filled_shells": {"Re 5d": {"electrons_per_atom": 4.5, "centre_eV": -3.8, "lower_mark_eV": -6.3, "upper_mark_eV": -0.1}, "Cl 3p": {"electrons_per_atom": 5.1, "centre_eV": -2.44, "lower_mark_eV": -4.6, "upper_mark_eV": -0.9}, "F 2p": {"electrons_per_atom": 5.5, "centre_eV": -4.29, "lower_mark_eV": -6.3, "upper_mark_eV": -2.4}}, "shares_within_0.3_eV_of_the_valence_band_top_percent": {"Re 5d": 47, "F 2p": 26, "Cl 3p": 25, "the rest": 2}, "shares_within_0.3_eV_of_the_conduction_band_bottom_percent": {"Re 5d": 61, "F 2p": 22, "Cl 3p": 15, "the rest": 2}, "shares_of_the_highest_filled_state_percent": {"Re 5d": 54, "F 2p": 40, "Cl 3p": 4, "the rest": 2}, "shares_of_the_lowest_empty_state_percent": {"Re 5d": 62, "F 2p": 21, "Cl 3p": 14, "the rest": 3}}, "ground_state": {"method": "r²SCAN+rVV10", "program": "our DFT code", "energy_above_hull_meV_per_atom": 1, "magnetic_order": "none"}, "notes_on_the_results": {"notes": ["The remaining notes are on the crystal's structure and ground state.", "The crystal's relaxation moved far from the starting structure."]}, "run_times": {"this_property": ["Our DFT code, r²SCAN+rVV10 single point with density of states (10 atoms, 5×5×5 k-mesh, 1,210-point k-mesh for the density of states): 45 s on 16 vCPUs (Intel Xeon)."]}}